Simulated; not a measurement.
{"formula": "KNbS6", "space_group": "Cc", "property": "band gap", "method": {"name": "HSE06, without phonons or spin–orbit coupling, but for the values that name the coupling", "program": "dft", "known_error": "In our tests on 150 semiconductors to which it gave 1 to 4 eV, HSE06 missed the measured gap by 0.3 eV on average, and was up to about 1 eV too narrow in ionic ones."}, "notes": ["HSE06's band edges were sought on its k-mesh, at points where the ground state's bands lie at or near their edges, and where its own levels pointed to a narrower gap. So a place that symmetry doesn't fix is usually taken from those bands, and is only rough.", "Coordinates of k are in the reciprocal axes of the conventional cell."], "values": {"band_gap_eV": 2.61, "gap_type": "indirect", "valence_top_at": "near k = (0.46, 0, −0.05)", "conduction_bottom_at": "near k = (0.22, 0, 0.18)", "least_direct_gap_eV": 2.66, "least_direct_gap_at": "zone-boundary point k = (0.5, 0.5, 0)", "band_gap_with_spin_orbit_eV": 2.6}, "structure": {"cell": {"a": 7.927, "b": 13.702, "c": 7.268, "beta": 93.26}, "sites": [["K", "4a", 0, 0.1694, 0], ["Nb", "4a", 0.0043, 0.4856, 0.7302], ["S", "4a", 0.0989, 0.3156, 0.6456], ["S", "4a", 0.1918, 0.371, 0.1882], ["S", "4a", 0.1982, 0.0284, 0.307], ["S", "4a", 0.2424, 0.4753, 0.9953], ["S", "4a", 0.3611, 0.1021, 0.4872], ["S", "4a", 0.4118, 0.1275, 0.9694]], "relaxed_in": "r²SCAN", "starting_structure": "a guess, made by putting other elements into another crystal's structure, and relaxing or resizing it with learned potentials"}, "ground_state": {"method": "r²SCAN", "program": "dft", "energy_above_hull_meV_per_atom": 0, "band_gap_eV": 1.97, "magnetic_order": "none"}, "notes_on_the_results": {"notes": ["At their nearest, the two edges' k-points lie 0.27 Å⁻¹ apart.", "The gap with spin–orbit coupling is HSE06's, less the 0.01 eV that the coupling takes from the gap in r²SCAN on this structure."]}, "run_times": {"this_property": ["HSE06 single point with band energies (16 atoms, 30 k-points, bands at 7 k-points): 59 s on 16 vCPUs (Intel Xeon).", "r²SCAN+SOC single point with band energies (16 atoms, 30 k-points, with a search for the band edges over many further k-points): 53 s on 16 vCPUs (AMD EPYC).", "Together these used 30 vCPU-minutes.", "Of these, the runs added for a study of the band edges with spin–orbit coupling (methods run: r²SCAN+SOC) used 14 vCPU-minutes.", "A calculation may also rest on runs that weren't added for it."]}}